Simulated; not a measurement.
{"reaction": "Hf(CH3O)3Cp + B(OH)(OSiH3)2 → Hf(OB(OSiH3)2)(CH3O)2Cp + CH3OH", "site": "B(OH)(OSiH3)2 stands for boron's hydroxyl. The surface is silica.", "what": "Exchange. It breaks Hf–O and H–O, and makes Hf–O and H–O.", "abbreviations": {"Cp": "cyclopentadienyl, C5H5"}, "about": "In area-selective deposition, unwanted growth often starts at a few sites or flaws of the surface that should stay bare. This is one first reaction at such a site, of a precursor, a fragment of one, an inhibitor, a co-reactant or a by-product. The second reactant is a small molecule that stands for one site of a surface, and its other groups only cap the bonds that would go on into the solid. It's free in the gas, so it lacks the solid's stiffness, crowding and neighbouring sites, and a cap that bends round and binds can set a value or a trend. Each molecule is taken as a monomer, though some dimerise, as many of Al's do. The entropies and rates are those of two free molecules, so they don't give a chance of sticking to a surface. The reaction was listed by rule, so the same pair may react faster in another way, and its molecules may never have been made. A complex may be held by a cap, and needn't be the lowest. Formulas show which atoms were joined at the start, and no multiple bonds.", "method": {"program": "PySCF 2.15.1, in Gaussian basis sets with density fitting. Elements beyond Kr have scalar-relativistic core potentials, and lighter ones no relativity.", "search": "The learned potential OrbMol-v2 searched each molecule's shapes, conformers and spins. It sought the path from random guesses with the bonds half made, and by drawing the free molecules together, and followed each saddle down on both sides. Isomers of one complex are taken to interconvert freely.", "structures": "The lowest few forms of each molecule and the lowest path's saddles were relaxed in ωB97X-D3(BJ), in def2-TZVP with def2-SVP on C and H. So were that path's intermediates, and the reactants' complex and the deepest one where the potential binds them by over 34 kJ/mol, in one whole spin. That functional also gave the harmonic vibrations (by finite differences), the dipoles, the Mayer bond orders and the Hirshfeld charges, whose free atoms are spherical, spin-restricted Hartree–Fock ones.", "energies": "Single points on those structures in def2-TZVPD, with no counterpoise correction. ωB97M-V is the main method, and each molecule has the spin that is lowest in it. Open shells are unrestricted, and so is a singlet saddle, pair's complex or molecule with a partly filled d shell, where ωB97X-D3(BJ) finds that lower. Those states were tested for stability only in that functional, from which the others start. The d⁰ molecules of Cr, Ru and Os were tested too, unless a doubt says otherwise, but are taken as open shells only where all four functionals prefer that by 8 kJ/mol or more, since exact exchange favours it. Other singlet molecules are restricted and untested. r²SCAN has no exact exchange, and usually puts barriers too low. Spin–orbit coupling is left out, but for the levels of free O, OH and halogen atoms, which are from separate first-order PBE0 runs in our DFT code.", "thermal_terms": "Ideal gases at 1 bar, of rigid rotors with unscaled harmonic vibrations, each in one conformer. The entropy of modes under about 100 cm⁻¹ is damped by Grimme's formula. All the methods share these terms.", "rates": "Transition-state theory from the free reactants over each saddle, with Eckart's tunnelling. That is in series with their meeting, as hard spheres 5 Å across, and with the products' parting, by detailed balance with such a meeting (or for a single product, with its falling apart at kT/h). They're forward rates, in the limit of high pressure, with any complex in a steady state. An error of 10 kJ/mol changes one eightfold at 300 °C. The shared entropies' error can be tenfold too, and isn't in the spread."}, "known_errors": ["Against measurements on small molecules, ωB97M-V missed three of our five marks. Its reaction enthalpies are off by 7 kJ/mol on average (8%) in 27 cases with no transition metal, which passed, and by 20 (24%) in 14 with one, which missed. Its 16 rates of abstraction are off threefold on average, which passed. Its 12 other rates are off twentyfold, and their changes between like cases by 106%, which missed. The worst are its only two of transition metals: Ti(NMe2)4 with NH3 is ten million times too slow, for no known reason, and Fe(CO)4 with H2, which changes spin, 20,000 times too fast. Its 20 activation energies are off by 7 kJ/mol (42%), which missed. In that order CCSD(T), which lacks that Ti case, is off by 6%, 16%, elevenfold, eightfold and 21%. Four more cases have no calculated rate. Nearly all the rates are of silanes and germanes, and none is of Mo, W, Ru, Rh or Ir, nor of an exchange between centres, a silylation, an addition to an oxo or a transfer of O.", "In 47 random cases with a rate, most of them small, a separate search from other random starts gave one over ten times higher in 1 (2%), by 300,000 times, and over ten times lower in 2.", "DFT refines only the potential's lowest saddle for a stage, unless that fails. ", "No site's model was checked against a measurement on a surface. So a small difference between two sites may be chance."], "molecules": {"Hf(CH3O)3Cp": {"spin": "singlet", "reacting_bonds": ["Hf–O 1.94 Å, order 1.02"], "charges_e": ["Hf +0.73"], "dipole_D": 1.52, "symmetry_number": 1}, "B(OH)(OSiH3)2": {"spin": "singlet", "reacting_bonds": ["H–O 0.96 Å, order 0.91"], "dipole_D": 0.68, "symmetry_number": 1}, "Hf(OB(OSiH3)2)(CH3O)2Cp": {"spin": "singlet", "reacting_bonds": ["Hf–O 1.98 Å, order 0.86"], "charges_e": ["Hf +0.74"], "dipole_D": 3.9, "symmetry_number": 1}, "CH3OH": {"spin": "singlet", "reacting_bonds": ["H–O 0.96 Å, order 0.98"], "dipole_D": 1.78, "symmetry_number": 1}}, "reaction_enthalpy_at_298_K_kJ_mol": {"ωB97M-V": -15.7, "PW6B95-D3(BJ)": -17.1, "PBE0-D3(BJ)": -14.5, "r²SCAN-D4": -11.0, "range": "6.1 kJ/mol, 42% of their mean size", "signs": "agree"}, "of_which_zero_point_kJ_mol": 0.0, "reaction_entropy_at_298_K_J_mol_K": -29.5, "ωB97M-V_reaction_free_energy_at_1_bar_kJ_mol": {"100 °C": -4.7, "200 °C": -1.8, "300 °C": 1.2, "400 °C": 4.1}, "paths": [{"whole_spin": "singlet", "tries": 224, "path": "The lowest found. A lower one may exist.", "stages": [{"saddle_between": "the reactants' complex and the products' complex, by descents on the potential, whose saddle is like this one", "imaginary_mode_cm-1": "832i", "enthalpy_over_the_free_reactants_at_298_K_kJ_mol": {"ωB97M-V": -25.5, "PW6B95-D3(BJ)": -17.3, "PBE0-D3(BJ)": -21.3, "r²SCAN-D4": -26.9, "range": "9.6 kJ/mol, 42% of their mean size", "signs": "agree"}, "of_which_zero_point_kJ_mol": -2.4, "entropy_at_298_K_J_mol_K": -226.4, "parting": ["Hf–O 2.16 Å, order 0.59", "H–O 1.20 Å, order 0.45"], "forming": ["Hf–O 2.28 Å, order 0.43", "H–O 1.22 Å, order 0.48"], "charge_on_the_first_reactants_atoms_e": 0.16, "structure_Å": "Hf 0.00 0.00 0.00; C -0.08 -0.95 2.99; H 0.46 -1.85 2.67; H -1.11 -1.24 3.28; H 0.42 -0.54 3.89; O -0.11 0.01 1.97; C 2.96 0.47 -1.22; H 3.50 0.65 -0.27; H 3.00 -0.60 -1.46; H 3.47 1.03 -2.02; O 1.61 0.89 -1.12; C 1.09 -3.00 -0.57; H 0.21 -3.34 -1.15; H 1.26 -3.72 0.25; H 1.97 -3.04 -1.24; O 0.91 -1.71 -0.07; C -1.43 0.61 -1.99; H -0.98 1.25 -2.75; C -1.38 -0.80 -1.95; H -0.89 -1.44 -2.68; C -2.03 -1.23 -0.77; H -2.15 -2.26 -0.44; C -2.50 -0.08 -0.08; H -3.02 -0.07 0.87; C -2.11 1.06 -0.83; H -2.29 2.10 -0.56; O 0.50 2.18 0.42; H 1.30 1.81 -0.39; B 1.02 2.43 1.67; O 2.37 2.29 1.87; Si 3.12 2.38 3.35; H 4.54 2.02 3.12; H 3.04 3.76 3.90; H 2.51 1.42 4.31; O 0.24 2.86 2.72; Si -1.33 2.56 3.11; H -1.42 1.48 4.12; H -1.85 3.81 3.72; H -2.16 2.23 1.94"}], "lowest_complexes_found": [{"what": "the reactants' complex", "enthalpy_over_the_free_reactants_at_298_K_kJ_mol": {"ωB97M-V": -84.4, "PW6B95-D3(BJ)": -74.9, "PBE0-D3(BJ)": -74.7, "r²SCAN-D4": -76.0, "range": "9.7 kJ/mol, 13% of their mean size", "signs": "agree"}, "entropy_at_298_K_J_mol_K": -222.5, "parting": ["Hf–O 1.95 Å, order 1.05", "H–O 0.96 Å, order 0.89"], "forming": ["Hf–O 2.23 Å, order 0.47", "H–O 2.73 Å, order 0.00"], "other_bonds_between_the_two": ["O–B 1.53 Å, order 0.68"], "charge_on_the_first_reactants_atoms_e": 0.23}]}], "rates": {"°C": [100, 200, 300, 400], "log10_rate_constant_cm3_per_molecule_and_s": {"ωB97M-V": [-14.7, -15.2, -15.5, -15.7], "PW6B95-D3(BJ)": [-15.8, -16.1, -16.3, -16.3], "PBE0-D3(BJ)": [-15.2, -15.7, -15.9, -16.0], "r²SCAN-D4": [-14.5, -15.1, -15.4, -15.6], "range": [1.3, 1.0, 0.9, 0.7]}, "ωB97M-V_log10_chance_per_collision": [-5.0, -5.6, -6.0, -6.2], "ωB97M-V_limited_at_300_°C_by": "a saddle", "ωB97M-V_tunnelling_factor_at_the_highest_saddle": [1.0, 1.0, 1.0, 1.0]}, "doubts": ["Some of these results are doubtful; see the notes after them."], "notes_on_the_results": {"doubts": ["Its highest saddle lies below the free reactants in electronic energy, where transition-state theory overstates the rate. No barrier was sought on the way into the complex before it."]}, "run_times": ["search over shapes, conformers and spins, with the learned potential OrbMol-v2, 2 runs (26 to 33 atoms): 138 to 277 s each on 16 vCPUs (AMD EPYC).", "ωB97X-D3(BJ) relaxations and vibrations, and single points in four functionals, in PySCF (26 atoms): 2,390 s on 16 vCPUs (AMD EPYC).", "search over shapes, conformers and spins, with the learned potential OrbMol-v2, 2 runs (6 to 13 atoms): 12 to 47 s each on 4 vCPUs (AMD EPYC).", "ωB97X-D3(BJ) relaxations and vibrations, and single points in four functionals, in PySCF (13 atoms): 347 s on 8 vCPUs (AMD EPYC).", "ωB97X-D3(BJ) relaxations and vibrations, and single points in four functionals, in PySCF (33 atoms): 4,555 s on 32 vCPUs (AMD EPYC).", "ωB97X-D3(BJ) relaxations and vibrations, and single points in four functionals, in PySCF (6 atoms): 31 s on 4 vCPUs (AMD EPYC).", "search for a reaction's path, with the learned potential OrbMol-v2, 2 runs (39 atoms): 2,919 to 3,182 s each on 16 vCPUs (AMD EPYC).", "ωB97X-D3(BJ) saddle search and vibrations, and single points in four functionals, in PySCF (39 atoms): 8,089 s on 32 vCPUs (AMD EPYC).", "ωB97X-D3(BJ) relaxation of a complex, its vibrations, and single points in four functionals, in PySCF (39 atoms): 10,331 s on 32 vCPUs (AMD EPYC)."]}